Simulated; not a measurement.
{"series": "Adsorption of BuNH2 on H-ended (100) faces", "what_changes": "the semiconductor", "about": "These values are gathered from the members' own records, and the series may have further members that aren't given here. A pair of members is compared in the methods that have both. The methods disagree on it if two put it in opposite orders, each by more than any stated margin, and it's otherwise too close to tell if one is within that margin. Signs are counted likewise. A percentage is null where the mean size is within the margin. Agreement between methods doesn't show that they're right.", "quantities": [{"quantity": "adsorption energy, in eV", "methods_and_checks": ["Plane-wave PAW DFT, with one adsorbate in a periodic slab's cell. A learned potential proposed the poses, r²SCAN+rVV10 relaxed the best, and the other functionals took its lowest structure, which they relaxed again on metals and left as it was elsewhere, so another form may be lower in them. Each value is for the lowest structure found in which the adsorbate stays whole, counted from the clean slab and the free adsorbate, and is negative for binding. A member that reacted in every start, or in effect in its lowest structure, is missing. Reactions weren't searched for and no barrier was calculated, so a member with no remark on a lower product may be only metastable too. Members can also differ in their cell, as each one's coverage shows, and unlike surfaces in their slab's thickness and in how fully they're ended."], "members": [{"member": "diamond(100)-(2×1), with one H on each dimer atom", "note": "1.0 per nm²; no bond to the surface; its class is unchecked against measurements", "r²SCAN+rVV10": -0.43, "rev-vdW-DF2": -0.38, "RPBE-D3": -0.43, "HSE06-D3": -0.43, "ωB97M-V": -0.51}, {"member": "Si(100)-(2×1), with one H on each dimer atom", "note": "0.8 per nm²; no bond to the surface; its class is unchecked against measurements", "r²SCAN+rVV10": -0.38, "rev-vdW-DF2": -0.37, "RPBE-D3": -0.35, "HSE06-D3": -0.42, "ωB97M-V": -0.47}, {"member": "Si₀.₅Ge₀.₅(100)-(2×1), with one H on each dimer atom", "note": "0.8 per nm²; no bond to the surface; its class is unchecked against measurements", "r²SCAN+rVV10": -0.41, "rev-vdW-DF2": -0.39, "RPBE-D3": -0.38, "HSE06-D3": -0.45, "ωB97M-V": -0.49}], "agreement": {"margin": 0.05, "all methods": {"on_each_member's_sign": {"agree": 3, "disagree": 0}, "on_each_pair's_order": {"agree": 0, "disagree": 0, "too_close_to_tell": 3}}, "rev-vdW-DF2 against r²SCAN+rVV10": {"on_each_member's_sign": {"agree": 3, "disagree": 0}, "on_each_pair's_order": {"agree": 0, "disagree": 0, "too_close_to_tell": 3}, "mean_difference": 0.0267, "mean_absolute_difference_as_percent_of_the_mean_size": 6.6, "mean_absolute_difference_in_changes_between_members_as_percent_of_their_mean_size": null}, "RPBE-D3 against r²SCAN+rVV10": {"on_each_member's_sign": {"agree": 3, "disagree": 0}, "on_each_pair's_order": {"agree": 0, "disagree": 0, "too_close_to_tell": 3}, "mean_difference": 0.02, "mean_absolute_difference_as_percent_of_the_mean_size": 4.9, "mean_absolute_difference_in_changes_between_members_as_percent_of_their_mean_size": null}, "HSE06-D3 against r²SCAN+rVV10": {"on_each_member's_sign": {"agree": 3, "disagree": 0}, "on_each_pair's_order": {"agree": 0, "disagree": 0, "too_close_to_tell": 3}, "mean_difference": -0.0267, "mean_absolute_difference_as_percent_of_the_mean_size": 6.6, "mean_absolute_difference_in_changes_between_members_as_percent_of_their_mean_size": null}, "ωB97M-V against r²SCAN+rVV10": {"on_each_member's_sign": {"agree": 3, "disagree": 0}, "on_each_pair's_order": {"agree": 0, "disagree": 0, "too_close_to_tell": 3}, "mean_difference": -0.0833, "mean_absolute_difference_as_percent_of_the_mean_size": 20.5, "mean_absolute_difference_in_changes_between_members_as_percent_of_their_mean_size": null}}}]}